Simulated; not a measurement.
{"title": "Diffusion of Ge through Ti₂N, as an interstitial", "series": ["Ge in conducting nitrides, between the sites", "Guests in Ti₂N, between the sites"], "method": "Plane-wave PAW DFT in our DFT code, in a neutral periodic cell of the ideal crystal, of fixed size, at 0 K, with no zero-point energy or spin–orbit coupling. The learned potential PET-MAD-S 1.6 proposed starting structures, and gives none of the values. r²SCAN relaxed them with quicker settings: a 2×2×2 k-mesh, a smearing of 0.2 eV, coarser grids, larger cores for a host's late metals, and plane waves that fade out around 390 eV. r²SCAN's energies are single points at those structures, on a 6×6×6 mesh (interpolated from a coarser one) with that cutoff at 510 eV and a search for lower electronic and magnetic states, and are extrapolated from a smearing of 0.1 eV to none. PBEsol, RPBE and optB86b-vdW gave single points on the coarse mesh, with spin only where r²SCAN has moments and with those structures stretched to each one's own lattice, and take r²SCAN's correction for the mesh.", "search": "The potential found 15 forms and tried 66 paths between them. r²SCAN then made 19 relaxations, screened the saddles that could matter by single points, and made 8 climbing-image elastic bands, from bent starts. No saddle's vibrations were calculated. The search lets the guest push out a host atom that stays near, but adds no other defect to the ideal crystal. This is diffusion through the perfect lattice, while in a real film grain boundaries are often much faster.", "definitions": "The migration barrier is the highest saddle of the lowest path found on which the guest can travel without end, over the defect's lowest form. The highest saddle over the guest's own element is the solution energy plus the barrier. The guest comes from diamond-cubic Ge. A relaxation volume is by how much the defect would swell the crystal at a fixed shape (which the bulk modulus also assumes), and directions are on the conventional cell's three axes.", "known_errors": "Interstitials' barriers in compounds haven't been checked against measurements. In tests, a final mesh 1.6 times as dense moved 9 barriers by 0.01 eV on average (0.4% of their size, and 0.03 eV at most), and 21 vacancies' formation energies by 0.03 eV on average (1.4% of their size, and 0.13 eV at most). Cells of twice the size moved 14 barriers by 0.09 eV on average (3.0% of their size, and 0.39 eV at most), and 12 vacancies' formation energies by 0.07 eV on average (2.3% of their size, and 0.29 eV at most). VASP in our DFT code's place moved 7 barriers by 0.01 eV on average (0.3% of their size, and 0.02 eV at most), and 4 vacancies' formation energies by 0.01 eV on average (0.3% of their size, and 0.02 eV at most). The search can miss a lower path or form. Of 53 routes that a test searched again, twice as hard and with other potentials, 4 ended with a saddle or a resting form over 0.1 eV lower, and 2 with one that much higher, by up to 23% of the barrier. ", "doubts": ["Some of these results are doubtful; see the notes after them."], "host": {"name": "Ti₂N", "structure": "anti-rutile", "space_group": "P4_2/mnm (136)", "r²SCAN lattice constants, Å": [4.935, 4.935, 3.023], "r²SCAN bulk modulus, GPa": 217, "supercell": "96 sites, at least 11.57 Å from their images", "formation energy, eV per atom": {"r²SCAN": -1.47, "PBEsol": -1.47, "RPBE": -1.18, "optB86b-vdW": -1.45}, "r²SCAN chemical potentials, in eV from the pure elements'": {"Ti-rich": {"Ti": 0.0, "N": -4.4}, "N-rich": {"Ti": -2.2, "N": 0.0}}}, "values": {"migration barrier, eV": {"r²SCAN": 0.24, "PBEsol": 0.21, "RPBE": 0.21, "optB86b-vdW": 0.21}, "solution energy, eV": {"r²SCAN": 3.57, "PBEsol": 3.35, "RPBE": 3.5, "optB86b-vdW": 3.29}, "highest saddle over the guest's own element, eV": {"r²SCAN": 3.81, "PBEsol": 3.56, "RPBE": 3.71, "optB86b-vdW": 3.5}, "directions": "That barrier is for travel along [0 0 1] or any equivalent.", "migration barrier in all three dimensions, eV": {"r²SCAN": 2.72, "PBEsol": 3.04, "RPBE": 2.48, "optB86b-vdW": 2.88}, "with the guest never resting on a host atom's site": {"lowest such form over the lowest of all, eV": {"r²SCAN": 0.02, "PBEsol": 0.0, "RPBE": 0.0, "optB86b-vdW": 0.0}, "migration barrier from that form, eV": {"r²SCAN": 0.22, "PBEsol": 0.21, "RPBE": 0.21, "optB86b-vdW": 0.21}}, "agreement": "r²SCAN, PBEsol, RPBE and optB86b-vdW put the migration barrier from 0.21 to 0.24 eV, a spread of 12% of r²SCAN's value."}, "rates": {"about": "Each is log₁₀ of a rate in s⁻¹, as ν exp(−E/kT) with that functional's energy. ν is 2.4 THz, the frequency in a sine-shaped well of the limiting hop's r²SCAN height, length and mass. That leaves out the entropy and the number of equivalent hops, which can add two or more decades, and an error of 0.1 eV is 0.75 decades at 400 °C. Where the barrier is under a few kT, this law doesn't hold.", "one interstitial's passages over the highest saddle": {"100 °C": {"r²SCAN": 9.2, "PBEsol": 9.6, "RPBE": 9.5, "optB86b-vdW": 9.5}, "400 °C": {"r²SCAN": 10.6, "PBEsol": 10.8, "RPBE": 10.8, "optB86b-vdW": 10.8}, "800 °C": {"r²SCAN": 11.3, "PBEsol": 11.4, "RPBE": 11.4, "optB86b-vdW": 11.4}}}, "the lowest form, in r²SCAN": {"form": "The guest is on a site of N, 0.13 Å from its centre. An atom of N (3.1 Å from the guest) lies off the sites, 1.96 Å from an atom of Ti.", "guest's nearest atoms' distances, Å": {"Ti": [2.29, 2.3, 2.32, 2.33, 2.37, 2.37]}, "guest's moment, μB": 0.0, "relaxation volume, Å³": 21.4, "atoms around the guest (x y z from it, Å)": "Ti -0.93 1.09 1.79; Ti -1.55 -1.69 -0.03; Ti -0.91 1.10 -1.83; Ti 1.86 1.40 -0.11; Ti 1.05 -1.23 -1.73; Ti 1.13 -1.18 1.72; N 2.61 -0.06 -1.59; N 0.12 -0.06 3.10; N 0.12 -0.07 -3.14"}, "the highest saddle, in r²SCAN": {"on a hop in which": "the guest moves 1.51 Å", "guest's nearest atoms' distances, Å": {"Ti": [2.24, 2.24, 2.43, 2.43, 2.43, 2.43], "N": [2.61, 2.61]}, "guest's moment, μB": 0.0, "relaxation volume, Å³": 14.9, "atoms around the guest (x y z from it, Å)": "Ti -1.28 1.84 0.00; Ti 1.28 -1.84 0.00; Ti 1.55 1.09 1.52; Ti 1.55 1.09 -1.52; Ti -1.55 -1.09 1.52; Ti -1.55 -1.09 -1.52; N 2.61 -0.02 0.00; N -2.61 0.02 0.00; N -0.03 2.55 1.52; N -0.03 2.55 -1.52; N 0.03 -2.55 1.52; N 0.03 -2.55 -1.52; Ti 1.01 -1.49 3.00; Ti -1.01 1.49 3.00; Ti 1.01 -1.49 -3.00; Ti -1.01 1.49 -3.00"}, "path": {"about": "Energies here are r²SCAN's with the quicker settings, over form A, which is the lowest with the final ones. These hops can be repeated without end, and each round advances the guest by 1.51 Å along [0 0 1] on average.", "forms": {"A": {"energy, eV": 0.0, "form": "The guest is on a site of N, 0.13 Å from its centre. An atom of N (3.1 Å from the guest) lies off the sites, 1.96 Å from an atom of Ti."}, "B": {"energy, eV": 0.04, "form": "The guest lies off the sites, 1.93 Å from the nearest."}}, "hops": [{"from": "B", "to": "B", "in which": "the guest moves 1.51 Å", "top, eV": 0.24}]}, "notes_on_the_results": {"doubts": ["With the quicker settings r²SCAN also found a structure 0.17 eV under the lowest interstitial, in which the defect has come apart or disordered the host. It isn't counted."]}, "run_times": ["r²SCAN relaxation of the perfect supercell, in our DFT code (96 atoms): 59 s on 16 vCPUs (AMD EPYC).", "r²SCAN single points at the full cutoff, on the fine mesh with a search for lower electronic states, and on the coarse mesh, in our DFT code, 5 runs (96 to 97 atoms): 475 to 1,086 s each on 16 vCPUs (AMD EPYC, Intel Xeon).", "single points in PBEsol, RPBE, optB86b-vdW, in our DFT code, 2 runs (96 to 97 atoms): 85 to 804 s each on 8 vCPUs (AMD EPYC).", "relaxations of a reference crystal or molecule in each functional, in our DFT code, 8 runs (2 to 8 atoms): 7 to 43 s each on 8 vCPUs (AMD EPYC).", "a search for forms and paths with the learned potential PET-MAD-S 1.6, which only proposes structures (97 atoms): 1,382 s on 8 vCPUs (AMD EPYC).", "a stretch of the search for the lowest path, which is many r²SCAN relaxations and elastic bands, in our DFT code, 2 runs (97 atoms): 1,623 to 2,748 s each on 16 vCPUs (AMD EPYC, Intel Xeon)."]}